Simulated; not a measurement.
{"film": "amorphous InGaZnO₄ (cooled at 270 K/ps)", "defect": "one added O", "series": "Added O atoms in amorphous InGaZnO₄ (cooled at 270 K/ps), from site to site", "method": "Plane-wave PAW DFT in our DFT code, at the one k-point (¼, ¼, ¼) and at the film's own fixed lattice. r²SCAN found the structures, with the middle of a smooth cutoff at 330 eV in the searches and then at 540 eV. HSE06, DD-PBE0 and HISS are single points at those structures, at 510 eV. DD-PBE0 has 1/ε∞ = 0.279 of exact exchange, by the film's calculated ε∞, and HISS is a double range-separated hybrid. An even number of electrons was relaxed without spin, and then tested for a lower magnetic state in r²SCAN, but in the hybrids only at a peroxide's saddles with a narrow gap. \"HSE06, relaxed\" is no single point, but has each structure converged again in HSE06. At each charge DFT relaxed starting structures about the site. Where a first round of those gave a form of the wanted sort, with an even number of electrons, a learned potential proposed more. The lowest form of that sort was taken, which needn't be the lowest in the cell. Where hops were searched, it then settled, step by step, into any lower minimum that it reaches with its charge kept, either over less than 0.2 eV or, if that minimum is no hop away, by a way no higher than its lowest hop. The film wasn't annealed about it. At −2 the added O is an oxide ion like the rest, and is taken to be the one that is left over when all O are matched to the perfect film's sites by the least movement. At 0 two O are bonded, as a peroxide. The first starts lay within about 3.5 Å of the chosen O, and were followed wherever they relaxed to. The charge −1, which has one hole within 4.2 Å of the added O, was searched from their forms. A single hole counts as trapped if two atoms have at least 0.45 of its spin in r²SCAN, by Hirshfeld's moments. r²SCAN tends to spread a hole, and to distort the film too little about it. It may find none where a hybrid would, and the hybrids' single points may bind one too weakly. That, or a missed form, would make the correlation energy U too low. So a hole was also relaxed in HSE06 directly, with the metals pushed back from one O near the defect, and the spin set there. It began from r²SCAN's lowest minimum, or from the form with no hole, and r²SCAN's starts may include its result. In \"HSE06, relaxed\", levels and comparisons between sites take the lower of the two forms, unless that hole went over 4.2 Å away. Where it's over 0.1 eV the lower, those comparisons leave out the other methods' values that involve this charge, as a film's means always do. They leave out those values in every method where HSE06's hole didn't stay at the defect, and r²SCAN's lies over 0.2 eV above one that spread or went elsewhere. A hop moves the defect by over 1.5 Å, or changes which anions are bonded to each other. It keeps its charge all the way, and in r²SCAN has a barrier back of at least 0.15 eV. Ways on which the charge leaves for a band weren't aimed at, and don't count. An oxide ion often moves by pushing on the next, so any O within 3 Å of it may make that move. But where the spare's own place moves no more than 1.5 Å, it's called a rearrangement, and isn't ranked among the ion's hops. A peroxide's paths were searched without spin, so a lower one on which its two holes part would be missed. A hop's barrier is r²SCAN's highest saddle over the start, with no zero-point energy or correction for images. Where it has several, those within 0.1 eV of that one were tested too, and some lower ones, as where its prefactor is large. So was every saddle at which a peroxide's bond is over 1.6 Å long, or shared with a third O, as the hybrids raise those. Its rate adds the waiting time over any of them that lengthens the wait by a quarter or more in some method. An untested one may still be the slowest. A rate is along that one way, and counts no time in any minimum but the start. A hop's end may fall further. A single hop may be undone, so these aren't the activation energies of diffusion. Climbing-image nudged elastic bands (NEBs) ran towards the likeliest neighbouring minima. A saddle was sought at each hump, and any that converged was relaxed down both sides, until saddles, or NEBs with no hump, joined the two ends, or a few rounds had run. The lowest hops found are given, with each sort of end in turn. Rates are from harmonic transition-state theory with quantum modes and no thermal expansion, times Skodje and Truhlar's tunnelling factor for a parabolic barrier. A prefactor is one saddle's rate divided by exp(−barrier/kT), so it includes the zero-point energy, which the barrier leaves out. Every method's rate has r²SCAN's prefactor, in which any other mode within 15 cm⁻¹ of zero counts as 15. The modes are the whole cell's, at the lower cutoff. Structures and charges are r²SCAN's. A way that was still unjoined after a few rounds of NEBs was dropped, unless those put it under every joined hop, in which case more were run. In, Ga and Zn count as bonded to O, F or N within 2.65, 2.35 and 2.5 Å, and to Cl within 0.35 more. Two anions are bonded within 2.1 Å, or 2.3 with Cl. A metal's count of O leaves out an added O₂. Its bond to O is broken or made if it passes that length by 0.15 Å on both sides.", "film's_making": "The film is modelled by 8 cubic, periodic and stoichiometric cells of 168 atoms, with no surface and no hydrogen of their own. A learned potential cooled each from a melt, at 270 K/ps from 1,900 to 700 K, at no pressure. r²SCAN relaxed the cells to zero pressure, though a cube keeps a shear stress of about 1 GPa, and aged them: it put a vacancy (neutral, and +2) or a proton at each O, or a hydride beside each metal atom, relaxed, undid that and relaxed again, and kept any form that was over 0.04 eV lower with no O–O or metal–metal bond. A wider search can still find lower ones. A sputtered or ALD film isn't made so, and its structure may differ.", "known_errors": "At 14 sites of seven such defects in two compositions, r²SCAN's search was repeated with about twice the starts and paths. Two, of F and Cl in an O's place, found lower starts and hadn't ended. Of the others' 14 lowest barriers, eight stayed within 0.05 eV, and six fell, by 3 to 23%, so a lower hop is often missed. Converged again in cells four times as large, in r²SCAN at the lower cutoff, 13 barriers moved by 0.06 eV (root mean square; 4% of their mean), and one of them by about 20%. Another, which moves 26 atoms, didn't converge there. At the same structures, 94 r²SCAN barriers, none of them O₂'s, differed in VASP by 0.05 eV (root mean square; 4% of their mean), and the oxide ion's by 9%. Against the RPA at the same structures, 131 barriers of F, Cl, N₂ and the oxide ion differed by 8% in r²SCAN, 4% in HSE06, 5% in DD-PBE0 and 14% in HISS (root mean squares, over their mean of 1.3 eV). But 31 of a peroxide were on average 5% under the RPA's in r²SCAN, and 28% over it in HSE06, 33% in DD-PBE0 and 55% in HISS. These defects' prefactors weren't tested, and nor was the harmonic approximation.", "lab_check": "We know of no measured barrier or rate that is surely this defect's, so these values are unchecked.", "cell": {"atoms": "In24 Ga24 Zn24 O96", "side_Å": 13.06, "film's_density_g/cm³": 5.75}, "site": "cell 1, site 146, an O that was chosen at random, apart from its cell's others", "charges": [{"charge": "−2", "start": {"it_is": "an oxide ion", "its_anions": [{"atom": "O", "its_metals_(and_how_many_O_each_has)": "Ga at 1.79 Å (4 O), Ga at 1.88 Å (5 O), In at 2.23 Å (6 O)", "Bader_charge_e": -1.31}]}, "other_charges'_lowest_forms,_with_electrons_at_the_conduction_edge": {"0": {"away_Å": 2.4, "over_this_start,_with_that_move_but_no_barrier_eV": {"r²SCAN": 1.85, "HSE06": 2.09, "DD-PBE0": 2.95, "HISS": 3.0, "HSE06, relaxed": 2.14}}, "−1": {"away_Å": 0.1, "over_this_start,_with_that_move_but_no_barrier_eV": {"r²SCAN": 1.07, "HSE06": 1.46, "DD-PBE0": 1.88, "HISS": 1.86, "HSE06, relaxed": 1.46}}}, "search": "22 relaxations at neighbouring places, 30 NEBs and 37 saddles, some of which may be the same", "hops": [{"hop": "the spare oxide ion moves on", "the_spare's_place_moves,_whichever_O_takes_it,_by_Å": 2.34, "saddles_on_the_way": 3, "film's_change": {"furthest_move": "O by 2.51 Å", "move_over_0.5_Å": "9 O, 2 Zn and 2 Ga", "bonds_broken": "1 In–O, 2 Ga–O and 5 Zn–O", "bonds_made": "1 In–O, 3 Ga–O and 5 Zn–O"}, "saddle": {"its_unstable_mode_moves_most": "O", "moving_O's_metals": "Ga at 1.84 Å (5 O), Ga at 1.85 Å (5 O)", "atoms_within_3.5_Å_of_the_moving_O_xyz": "O 0.00 0.00 0.00; Ga -1.23 -0.92 -1.01; Ga -1.04 1.27 0.84; Zn 1.62 -0.56 -1.96; Zn 1.37 2.12 -0.65; O -2.30 0.72 -1.03; O 0.31 -1.98 -1.75; O 0.22 1.60 2.24; O -0.67 2.79 -0.23; O 2.64 0.75 -1.03; O -2.19 -2.17 0.04; Zn 1.23 -2.95 -0.19; Zn -1.40 2.28 -1.91", "imaginary_wavenumber_cm⁻¹": 68}, "end": {"it_is": "an oxide ion", "its_anions": [{"atom": "O", "its_metals_(and_how_many_O_each_has)": "Ga at 1.85 Å (4 O), Zn at 1.93 Å (4 O), Ga at 1.94 Å (5 O)", "Bader_charge_e": -1.32}]}, "end_over_the_start_eV": {"r²SCAN": 0.68, "HSE06": 0.73, "DD-PBE0": 0.79, "HISS": 1.03, "HSE06, relaxed": 0.74}, "barrier_eV": {"r²SCAN": 0.89, "HSE06": 0.95, "DD-PBE0": 1.02, "HISS": 1.28, "HSE06, relaxed": 0.94}, "barrier's_range_across_methods": {"eV": 0.39, "percent_of_their_mean": 38}, "zero-point_change_eV": -0.1, "rates": {"100 °C": {"prefactor_THz": 1500.0, "log10_of_the_rate_per_second": {"r²SCAN": 3.2, "HSE06": 2.4, "DD-PBE0": 1.4, "HISS": -2.1, "HSE06, relaxed": 2.5}, "range_in_decades": 5.3}, "250 °C": {"prefactor_THz": 1000.0, "log10_of_the_rate_per_second": {"r²SCAN": 6.5, "HSE06": 5.9, "DD-PBE0": 5.2, "HISS": 2.7, "HSE06, relaxed": 5.9}, "range_in_decades": 3.8}, "400 °C": {"prefactor_THz": 850.0, "log10_of_the_rate_per_second": {"r²SCAN": 8.3, "HSE06": 7.9, "DD-PBE0": 7.3, "HISS": 5.4, "HSE06, relaxed": 7.9}, "range_in_decades": 2.9}}, "notes": ["Much of the cell rearranges on the way, so its barrier and prefactor may depend strongly on the cell's size."]}, {"hop": "the spare oxide ion moves on", "the_spare's_place_moves,_whichever_O_takes_it,_by_Å": 5.04, "saddles_on_the_way": 2, "film's_change": {"furthest_move": "O by 2.19 Å", "move_over_0.5_Å": "2 O, 3 Zn and 1 Ga", "bonds_broken": "1 Ga–O and 3 Zn–O", "bonds_made": "1 Ga–O and 4 Zn–O"}, "saddle": {"its_unstable_mode_moves_most": "Zn", "moving_O's_metals": "Zn at 1.86 Å (4 O), Zn at 1.86 Å (4 O), Zn at 2.02 Å (5 O)", "atoms_within_3.5_Å_of_the_moving_O_xyz": "O 0.00 0.00 0.00; Zn 1.59 -0.83 -0.48; Zn -1.78 0.04 -0.54; Zn -0.20 -0.69 1.88; O 1.78 -1.12 1.52; O -2.22 -0.68 1.30; O -1.52 1.97 -1.10; Zn -0.53 2.79 0.36; O 1.27 3.09 0.49; O 1.59 -2.94 -0.80"}, "end": {"it_is": "an oxide ion", "its_anions": [{"atom": "O", "its_metals_(and_how_many_O_each_has)": "Zn at 1.86 Å (3 O), Zn at 1.97 Å (4 O), Zn at 2.02 Å (4 O), Zn at 2.04 Å (5 O)", "Bader_charge_e": -1.26}]}, "end_over_the_start_eV": {"r²SCAN": 0.99, "HSE06": 0.86, "DD-PBE0": 0.87, "HISS": 0.88, "HSE06, relaxed": 0.86}, "barrier_eV": {"r²SCAN": 1.31, "HSE06": 1.22, "DD-PBE0": 1.24, "HISS": 1.32, "HSE06, relaxed": 1.22}, "barrier's_range_across_methods": {"eV": 0.1, "percent_of_their_mean": 8}, "notes": ["It has no rates, as the start or the saddle has another imaginary mode, or the saddle none."]}], "barriers_of_the_other_hops_that_were_found,_in_r²SCAN_at_the_lower_cutoff_eV": [1.49, 1.65]}, {"charge": "0", "start": {"it_is": "a peroxide ion", "bonds": ["O–O at 1.481 Å"], "its_anions": [{"atom": "O", "its_metals_(and_how_many_O_each_has)": "Zn at 1.91 Å (4 O), Zn at 1.98 Å (4 O)", "Bader_charge_e": -0.7}, {"atom": "O", "its_metals_(and_how_many_O_each_has)": "Ga at 1.91 Å (4 O), Zn at 2.16 Å (4 O)", "Bader_charge_e": -0.7}]}, "other_charges'_lowest_forms,_with_electrons_at_the_conduction_edge": {"−1": {"away_Å": 2.4, "over_this_start,_with_that_move_but_no_barrier_eV": {"r²SCAN": -0.78, "HSE06": -0.63, "DD-PBE0": -1.07, "HISS": -1.15, "HSE06, relaxed": -0.68}}, "−2": {"away_Å": 2.4, "over_this_start,_with_that_move_but_no_barrier_eV": {"r²SCAN": -1.85, "HSE06": -2.09, "DD-PBE0": -2.95, "HISS": -3.0, "HSE06, relaxed": -2.14}}}, "search": "36 relaxations at neighbouring places, 18 NEBs and 22 saddles, some of which may be the same", "hops": [{"hop": "the O–O bond passes to another pair of O", "saddles_on_the_way": 2, "film's_change": {"furthest_move": "O by 3.03 Å", "move_over_0.5_Å": "4 O, 1 In and 1 Zn", "bonds_broken": "1 In–O and 1 Ga–O", "bonds_made": "2 In–O and 2 Ga–O"}, "saddle": {"its_unstable_mode_moves_most": "O", "bonds": ["O–O at 1.891 Å", "O–O at 1.961 Å"], "its_anions": [{"atom": "O", "its_metals_(and_how_many_O_each_has)": "Zn at 1.97 Å (4 O), In at 2.13 Å (4 O), In at 2.39 Å (7 O)", "Bader_charge_e": -1.0}, {"atom": "O", "its_metals_(and_how_many_O_each_has)": "Ga at 1.89 Å (4 O), Zn at 1.99 Å (4 O), Zn at 2.07 Å (5 O)", "Bader_charge_e": -1.05}, {"atom": "O", "its_metals_(and_how_many_O_each_has)": "Zn at 2.08 Å (4 O), Zn at 2.11 Å (5 O), In at 2.43 Å (7 O)", "Bader_charge_e": -0.71}], "moving_O's_metals": "Zn at 2.08 Å (4 O), Zn at 2.11 Å (5 O), In at 2.43 Å (7 O)", "atoms_within_3.5_Å_of_the_moving_O_xyz": "O 0.00 0.00 0.00; O 0.99 1.33 -0.91; O -1.17 -1.33 0.84; Zn 0.64 -0.31 -1.95; Zn 0.80 -1.28 1.47; In -1.25 2.03 -0.46; Ga -2.44 -0.98 -0.52; O -2.32 0.61 -1.45; O 2.64 -0.53 1.19; O -1.93 1.69 1.60; Zn -2.31 -0.16 1.98; In 2.84 1.17 0.12; O 1.47 -1.96 -2.14", "imaginary_wavenumber_cm⁻¹": 221}, "end": {"it_is": "a peroxide ion", "bonds": ["O–O at 1.509 Å"], "its_anions": [{"atom": "O", "its_metals_(and_how_many_O_each_has)": "Ga at 2.09 Å (5 O), Zn at 2.21 Å (4 O), In at 2.22 Å (5 O)", "Bader_charge_e": -0.74}, {"atom": "O", "its_metals_(and_how_many_O_each_has)": "Zn at 1.90 Å (4 O), In at 2.29 Å (6 O)", "Bader_charge_e": -0.72}]}, "end_over_the_start_eV": {"r²SCAN": 0.66, "HSE06": 0.77, "DD-PBE0": 0.8, "HISS": 0.96, "HSE06, relaxed": 0.76}, "barrier_eV": {"r²SCAN": 1.15, "HSE06": 1.62, "DD-PBE0": 1.71, "HISS": 2.09, "HSE06, relaxed": 1.61}, "barrier's_range_across_methods": {"eV": 0.94, "percent_of_their_mean": 58}, "zero-point_change_eV": -0.07, "rates": {"100 °C": {"prefactor_THz": 98.0, "log10_of_the_rate_per_second": {"r²SCAN": -1.5, "HSE06": -7.8, "DD-PBE0": -9.1, "HISS": -14.3, "HSE06, relaxed": -7.7}, "range_in_decades": 12.7}, "250 °C": {"prefactor_THz": 71.0, "log10_of_the_rate_per_second": {"r²SCAN": 2.8, "HSE06": -1.7, "DD-PBE0": -2.6, "HISS": -6.3, "HSE06, relaxed": -1.6}, "range_in_decades": 9.1}, "400 °C": {"prefactor_THz": 61.0, "log10_of_the_rate_per_second": {"r²SCAN": 5.2, "HSE06": 1.7, "DD-PBE0": 1.0, "HISS": -1.9, "HSE06, relaxed": 1.8}, "range_in_decades": 7.1}}}], "barriers_of_the_other_hops_that_were_found,_in_r²SCAN_at_the_lower_cutoff_eV": [1.42, 1.77, 1.82, 1.85, 2.17, 2.79], "notes": ["In r²SCAN, HSE06, DD-PBE0, HISS and relaxed HSE06, another charge's lowest form lies under the top of every hop that was found, so it may sooner change its charge in a film that has free electrons. Doing so in place may take more."]}], "note_on_the_runs": "A run of rough relaxations has up to four, with the time of all and the steps of the longest.", "run_times": ["rough r²SCAN relaxations of a search, in our DFT code, 15 runs (169 atoms): 338 to 1,860 s each on 4 vCPUs (AMD EPYC, Intel Xeon).", "rough r²SCAN bands, with their saddles and descents, in our DFT code, 48 runs (169 atoms): 192 to 4,480 s each on 4 vCPUs (AMD EPYC, AMD EPYC 9755, Intel Xeon).", "r²SCAN saddle search and single point, in our DFT code, 3 runs (169 atoms): 358 to 452 s each on 8 vCPUs (AMD EPYC, Intel Xeon).", "single points in HSE06, DD-PBE0, HISS, with the search for lower states, in our DFT code, 6 runs (169 atoms): 39 to 61 s each on one H100.", "HSE06 saddle search and single point, in our DFT code, 3 runs (169 atoms): 30 to 41 s each on one H100.", "r²SCAN relaxation and single point, in our DFT code, 3 runs (169 atoms): 309 to 361 s each on 8 vCPUs (AMD EPYC, Intel Xeon).", "HSE06 relaxation and single point, in our DFT code, 3 runs (169 atoms): 22 to 29 s each on one H100.", "the whole cell's rough r²SCAN force constants, by finite differences, in our DFT code, 7 runs (169 atoms): 192 to 232 s each on one H100.", "single points in r²SCAN, HSE06, DD-PBE0, HISS, with the search for lower states, in our DFT code, 4 runs (169 atoms): 41 to 45 s each on one H100."]}